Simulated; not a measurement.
{"material": "P6/mmm TaB₂(10-12) on Fm-3m MnO(100)", "family": "metals on semiconductors and insulators", "design": {"substrate": "MnO", "film": "TaB2", "fit": 1}, "method": "One abrupt interface between two stoichiometric slabs in vacuum, at 0 K, with the film strained to the substrate. Indices are on the axes of each space group's standard setting. Each crystal was relaxed beforehand in r²SCAN+rVV10 in VASP. The learned potential PET-MAD ranked its faces and endings, and with D3 chose the arrangement, and but for magnetic metals and some other magnets set the film's thinning and inner displacements and each slab's far face, which DFT holds as they are. r²SCAN+rVV10 in our DFT code (PAW, 480 eV, dipole correction) relaxed up to 6 Å on each side of the interface, and the same atoms of each slab alone, for up to three pairs of endings. The values are those of the pair with the highest work of separation less the cost of its two cuts, which is the potential's less what the bare slabs gain in DFT. Band edges are those of the unstrained bulk crystals in HSE06, plus any spin–orbit shift from r²SCAN in VASP, lined up by the atoms' potentials in each slab's middle, and followed to the interface along any field there.", "check_against_measurements": {"summary": "The barriers were compared with published measurements on 249 pairs, whatever face was measured and with a pair's two barriers related by its measured gap, and were 0.45 eV off for electrons and 0.53 for holes (root mean square), with the largest misses on wide gaps. Their differences between two substrates under one metal beat predicting none, though for electrons only narrowly without the gaps of over 5 eV, but those between two metals on one substrate didn't: they were 0.44 eV off against 0.38, though 70% of those measured at 0.2 eV or more had the right sign. The works were compared with those of 62 pairs, mostly from liquid drops on ceramics or glass and then raised by 28% (the median by which the solid metals' calculated surface energies exceed their liquids' measured surface tensions), and were 0.76 J/m² too high on average, most of all on nitrides, SiC and diamond, and their differences were worse than predicting none (1.04 against 0.54 J/m²). The dipole is unchecked. Where two metals' barriers were calculated to differ by 0.65 eV or more, the measured difference was typically a third of that, so a ranking of metals is the calculation's, and may not hold in real contacts. The 25 electron barriers that were calculated at 0.6 eV or less, with 1.5 eV or more for holes, were 0.5 eV too low on average. About a fifth of the library was added after this comparison: most of its magnets, ordered alloys and semimetals, every crystal of over 24 atoms, and those with Pr, Nd or a noble gas. Eleven electron barriers with those metals, seven of them Cr's, were then 0.77 eV off, or 0.43 without Cr on BN, which was 2.2 eV too low. Three more were stopped unfinished.", "properties": {"electron barrier": {"bar": "missed, with an error in a change of substrate of 0.63 eV, against a bar of 0.40 and 1.31 for predicting no change", "least_change_taken_as_resolved": "0.65 eV"}, "hole barrier": {"bar": "missed, with an error in a change of substrate of 0.80 eV, against a bar of 0.40 and 1.71 for predicting no change", "least_change_taken_as_resolved": "0.8 eV"}}, "failed": {"a barrier's change between two metals on one substrate": "an error of 0.44 eV, against a bar of 0.40 and 0.38 for predicting no change", "work of separation": "an error in a change of 1.04 J/m², against a bar of 0.45 and 0.54 for predicting no change"}}, "known_limit": "Against measurements of liquid metals on crystals with a gap, this method's works of separation did worse than predicting no change. They are those of ideal, clean faces, and can be many times the measured ones, above all on diamond, SiC and nitrides. Our DFT code often warns that a k-mesh, which is shifted off Γ, lacks the crystal's symmetry. For 107 bulk crystals with that warning, the HSE06 gaps were within 0.1 eV of VASP's. Its effect on the slabs is untested.", "warnings": ["HSE06 can miss a magnet's gap by over 1 eV. It makes those of iron(III)'s and chromium(III)'s oxides too wide, and those of manganese(II)'s compounds too narrow.", "Nothing tests how far the two crystals would react in time, or whether this interface could be grown. Other faces, endings or oxygen contents can give very different values."], "substrate": {"formula": "MnO", "space_group": "Fm-3m", "lattice_lengths_A": [4.399, 4.399, 4.399], "face": "(100)", "cells_in_the_ending": 1, "outer_planes_before_relaxing": "Mn₂O₂, Mn₂O₂ at 2.2 Å", "on_the_relaxed_bare_face": "each element's outermost atom lies at a depth of 0.0 Å for O and 0.0 Å for Mn", "space_group_note": "The group is that without the spins. The cell was relaxed in a magnetic order of lower symmetry.", "hse06_gap_eV": 3.01, "r2scan_rvv10_gap_without_spin_orbit_coupling_eV": 1.68, "spin_orbit_coupling_included": false, "bare_ionisation_energy_eV": 5.03, "bare_electron_affinity_eV": 2.02}, "film": {"formula": "TaB2", "space_group": "P6/mmm", "lattice_lengths_A": [3.082, 3.082, 3.31], "face": "(10-12)", "cells_in_the_ending": 1, "outer_planes_before_relaxing": "Ta, B at 0.5 Å, B at 0.9 Å, Ta at 1.4 Å", "on_the_relaxed_bare_face": "each element's outermost atom lies at a depth of 0.0 Å for Ta and 0.0 Å for B", "note": "The lattice lengths are the unstrained crystal's, and the bare levels the strained film's.", "bare_work_function_eV": 4.16}, "fit": "2 cells of TaB₂(10-12) on 2 of MnO(100), with [1-210] along [01-1], in 38.7 Å² and 120 atoms; the film is strained by +0.0% and −0.1% in the plane and +0.2% along its normal", "values": {"electron_barrier_eV": 1.22, "hole_barrier_eV": 1.79, "work_of_separation_J_per_m2": 2.6, "shortest_distance_across_A": 2.05, "interface_dipole_eV": 0.91}, "standard_errors": {}, "definitions": {"electron_barrier_eV": "The substrate's conduction edge less the Fermi level.", "hole_barrier_eV": "The Fermi level less the substrate's valence edge.", "work_of_separation_J_per_m2": "The energy to part the interface into two relaxed slabs, with the film still strained.", "shortest_distance_across_A": "The shortest distance between an atom of the substrate and one of the film.", "interface_dipole_eV": "How far joining raises the film's levels against the substrate's, from where a common vacuum level puts them."}, "search": ["the learned potential PET-MAD, with D3's dispersion, relaxed 32 placings of 2 pairs of endings, and has a work of separation of 2.13 J/m² for this one", "MnO ends, before relaxing and in one cell of its face, in Mn₂O₂, Mn₂O₂ at 2.2 Å", "TaB₂ ends, before relaxing and in one cell of its face, in Ta, B at 0.5 Å, B at 0.9 Å, Ta at 1.4 Å", "the potential has no spin, and was given Mg in place of Mn", "in the search, magnetic MnO kept its bulk's structure throughout"], "other_endings": ["in the same DFT with TaB₂ ending in B, B at 0.5 Å, Ta at 0.9 Å, B at 1.4 Å, which ranks 0.96 J/m² behind: electron barrier 1.20 eV, hole barrier 1.81 eV, dipole +1.79 eV and work of separation 1.66 J/m², with a bare work function of 5.01 eV for TaB₂ and B–O nearest across (its joined cell's furthest atom, of Mn, moved 0.41 Å)"], "bonding": "shortest distance across 2.05 Å (Ta–O, the film's atom first); contacts within 1.17 times their covalent radii and 0.7 Å of both atoms' shortest: Ta–O 5.2 per nm² at 2.05 Å, B–Mn 5.2 per nm² at 2.59 Å, Ta–Mn 5.2 per nm² at 3.33 Å", "magnetism": ["bulk MnO is antiferromagnetic, with 4.4 µB on Mn, which came lowest from 3 collinear starts in VASP's r²SCAN before it was relaxed, by 50 meV for each magnetic atom; longer and non-collinear orders weren't tried, and the real crystal's may differ", "in our DFT code's spheres, which differ from VASP's, its magnetic atoms nearest the interface have 4.0 µB on Mn, against 4.1 µB on Mn at the bare face; inside the slab they have 4.2 µB on Mn", "MnO's cells are counted as magnetic ones, and its slab's moments needn't cancel", "with spins started as in the bulk, the joined cell has 0.0 µB, and its parts 0.0"], "moments_of_the_structures_atoms_bohr_magnetons": [4.16, 0.04, -4.16, -0.04, 4.16, -0.01, -4.16, 0.01, 4.16, 0.0, -4.16, -0.0, 4.16, -0.0, -4.16, 0.0, 4.16, 0.0, -4.16, -0.0, 4.16, -0.0, -4.16, 0.0, 4.15, -0.0, -4.15, 0.0, 4.01, 0.01, -4.01, -0.01, 4.01, -0.03, -4.01, 0.03, 4.16, 0.04, -4.16, -0.04, 4.16, -0.01, -4.16, 0.01, 4.16, 0.0, -4.16, -0.0, 4.16, -0.0, -4.16, 0.0, 4.16, -0.0, -4.16, 0.0, 4.15, -0.0, -4.15, 0.0, 4.15, 0.0, -4.15, -0.0, 4.13, -0.0, -4.13, 0.0, 3.97, -0.03, -3.97, 0.03, -0.0, 0.0, -0.0, 0.0, -0.0, 0.0, -0.0, -0.0, 0.0, 0.0, 0.0, 0.0, -0.0, 0.0, -0.01, 0.0, -0.0, -0.0, -0.0, 0.0, 0.01, -0.0, 0.0, -0.0, 0.0, -0.0, 0.0, -0.0, 0.0, -0.0, 0.0, 0.0, -0.0, -0.0, -0.0, -0.0, 0.0, -0.0, 0.01, -0.0, 0.0, 0.0, 0.0, -0.0, -0.01, 0.0, -0.0, 0.0], "structure": {"cell_A": [[0.0, 6.158, 0.0], [-6.282, 0.0, 0.0], [0.0, 0.0, 43.2]], "symbols": "Mn O Mn O Mn O Mn O Mn O Mn O Mn O Mn O Mn O Mn O Mn O Mn O Mn O Mn O Mn O Mn O Mn O Mn O Mn O Mn O Mn O Mn O Mn O Mn O Mn O Mn O Mn O Mn O Mn O Mn O Mn O Mn O Mn O Mn O Mn O Mn O B B Ta B B Ta B B Ta B B Ta B B Ta B B Ta B B Ta B B Ta B B Ta B B Ta B B Ta B B Ta B B Ta B B Ta B B Ta B B Ta", "substrate_atoms": 72, "positions_from_the_learned_potential_A": [[-3.14, 5.66, 6.53], [-1.57, 1.04, 6.53], [-3.14, 2.58, 6.53], [-1.57, 4.12, 6.53], [-1.57, 1.1, 8.73], [-3.14, 2.64, 8.73], [-1.57, 4.18, 8.73], [-3.14, 5.72, 8.73], [-3.14, 2.7, 10.93], [-1.57, 4.24, 10.93], [-3.14, 5.78, 10.93], [-1.57, 1.16, 10.93], [-1.57, 4.3, 13.12], [-3.14, 5.84, 13.12], [-1.57, 1.23, 13.12], [-3.14, 2.76, 13.12], [-3.14, 5.91, 15.32], [-1.57, 1.29, 15.32], [-3.14, 2.83, 15.32], [-1.57, 4.37, 15.32], [-1.57, 1.35, 17.52], [-3.14, 2.89, 17.52], [-1.57, 4.43, 17.52], [-3.14, 5.97, 17.52], [-3.14, 2.95, 19.72], [-1.57, 4.49, 19.72], [-3.14, 6.03, 19.72], [-1.57, 1.41, 19.72], [-1.57, 4.56, 21.92], [-3.14, 6.1, 21.92], [-1.57, 1.48, 21.92], [-3.14, 3.02, 21.92], [-3.14, -0.0, 24.12], [-1.57, 1.54, 24.12], [-3.14, 3.08, 24.12], [-1.57, 4.62, 24.12], [-6.28, 5.66, 6.53], [-4.71, 1.04, 6.53], [-6.28, 2.58, 6.53], [-4.71, 4.12, 6.53], [-4.71, 1.1, 8.73], [-6.28, 2.64, 8.73], [-4.71, 4.18, 8.73], [-6.28, 5.72, 8.73], [-6.28, 2.7, 10.93], [-4.71, 4.24, 10.93], [-6.28, 5.78, 10.93], [-4.71, 1.16, 10.93], [-4.71, 4.3, 13.12], [-6.28, 5.84, 13.12], [-4.71, 1.23, 13.12], [-6.28, 2.76, 13.12], [-6.28, 5.91, 15.32], [-4.71, 1.29, 15.32], [-6.28, 2.83, 15.32], [-4.71, 4.37, 15.32], [-4.71, 1.35, 17.52], [-6.28, 2.89, 17.52], [-4.71, 4.43, 17.52], [-6.28, 5.97, 17.52], [-6.28, 2.95, 19.72], [-4.71, 4.49, 19.72], [-6.28, 6.03, 19.72], [-4.71, 1.41, 19.72], [-4.71, 4.56, 21.92], [-6.28, 6.1, 21.92], [-4.71, 1.48, 21.92], [-6.28, 3.02, 21.92], [0.0, 0.0, 24.12], [-4.71, 1.54, 24.12], [0.0, 3.08, 24.12], [-4.71, 4.62, 24.12], [-0.35, 4.62, 36.67], [-5.84, 3.08, 36.42], [-1.83, 3.08, 35.84], [-4.28, 3.08, 35.62], [-3.54, 1.54, 35.16], [-5.87, 4.62, 34.48], [-2.02, 4.62, 34.05], [-1.23, 3.08, 33.59], [-3.61, 3.08, 33.16], [-5.97, 3.08, 32.66], [-5.21, 1.54, 32.2], [-1.32, 4.62, 31.75], [-3.71, 4.62, 31.27], [-2.96, 3.08, 30.8], [-5.35, 3.08, 30.33], [-1.44, 3.08, 29.86], [-0.68, 1.54, 29.4], [-3.06, 4.62, 28.93], [-5.43, 4.62, 28.48], [-4.65, 3.08, 28.04], [-0.75, 3.08, 27.56], [-3.04, 3.08, 26.79], [-2.35, 1.54, 26.65], [-4.71, 1.54, 26.28], [-0.35, 1.54, 36.67], [-5.84, 6.16, 36.42], [-1.83, 0.0, 35.84], [-4.28, 0.0, 35.62], [-3.54, 4.62, 35.16], [-5.87, 1.54, 34.48], [-2.02, 1.54, 34.05], [-1.23, 0.0, 33.59], [-3.61, 0.0, 33.16], [-5.97, 0.0, 32.66], [-5.21, 4.62, 32.2], [-1.32, 1.54, 31.75], [-3.71, 1.54, 31.27], [-2.96, 0.0, 30.8], [-5.35, 0.0, 30.33], [-1.44, 0.0, 29.86], [-0.68, 4.62, 29.4], [-3.06, 1.54, 28.93], [-5.43, 1.54, 28.48], [-4.65, 0.0, 28.03], [-0.75, 0.0, 27.56], [-3.04, 0.0, 26.79], [-2.35, 4.62, 26.65], [-4.71, 4.62, 26.28]], "relaxed_positions_A": [[-3.14, 5.66, 6.53], [-1.57, 1.04, 6.53], [-3.14, 2.58, 6.53], [-1.57, 4.12, 6.53], [-1.57, 1.1, 8.73], [-3.14, 2.64, 8.73], [-1.57, 4.18, 8.73], [-3.14, 5.72, 8.73], [-3.14, 2.7, 10.93], [-1.57, 4.24, 10.93], [-3.14, 5.78, 10.93], [-1.57, 1.16, 10.93], [-1.57, 4.3, 13.12], [-3.14, 5.84, 13.12], [-1.57, 1.23, 13.12], [-3.14, 2.76, 13.12], [-3.14, 5.91, 15.32], [-1.57, 1.29, 15.32], [-3.14, 2.83, 15.32], [-1.57, 4.37, 15.32], [-1.57, 1.35, 17.52], [-3.14, 2.89, 17.52], [-1.57, 4.43, 17.52], [-3.14, 5.97, 17.52], [-3.15, 2.95, 19.73], [-1.57, 4.49, 19.72], [-3.15, 6.03, 19.73], [-1.57, 1.42, 19.72], [-1.55, 4.59, 21.87], [-3.18, 6.1, 21.94], [-1.55, 1.51, 21.87], [-3.18, 3.02, 21.94], [-3.04, 0.0, 24.15], [-1.56, 1.52, 23.93], [-3.04, 3.08, 24.15], [-1.56, 4.6, 23.93], [-6.28, 5.66, 6.53], [-4.71, 1.04, 6.53], [-6.28, 2.58, 6.53], [-4.71, 4.12, 6.53], [-4.71, 1.1, 8.73], [-6.28, 2.64, 8.73], [-4.71, 4.18, 8.73], [-6.28, 5.72, 8.73], [-6.28, 2.7, 10.93], [-4.71, 4.24, 10.93], [-6.28, 5.78, 10.93], [-4.71, 1.16, 10.93], [-4.71, 4.3, 13.12], [-6.28, 5.84, 13.12], [-4.71, 1.23, 13.12], [-6.28, 2.76, 13.12], [-6.28, 5.91, 15.32], [-4.71, 1.29, 15.32], [-6.28, 2.83, 15.32], [-4.71, 4.37, 15.32], [-4.71, 1.35, 17.52], [-6.28, 2.89, 17.52], [-4.71, 4.43, 17.52], [-6.28, 5.97, 17.52], [-6.27, 2.95, 19.73], [-4.71, 4.49, 19.71], [-6.27, 6.03, 19.73], [-4.71, 1.41, 19.71], [-4.72, 4.56, 21.94], [-6.24, 6.1, 21.94], [-4.72, 1.49, 21.94], [-6.24, 3.02, 21.94], [-0.15, 0.0, 24.27], [-4.7, 1.53, 24.18], [-0.15, 3.08, 24.27], [-4.7, 4.61, 24.18], [-0.39, 4.62, 36.66], [-5.89, 3.08, 36.4], [-1.87, 3.08, 35.83], [-4.32, 3.08, 35.61], [-3.58, 1.54, 35.15], [-5.92, 4.62, 34.47], [-2.06, 4.62, 34.04], [-1.27, 3.08, 33.58], [-3.65, 3.08, 33.14], [-6.01, 3.08, 32.64], [-5.25, 1.54, 32.18], [-1.36, 4.62, 31.73], [-3.73, 4.62, 31.27], [-2.98, 3.08, 30.79], [-5.36, 3.08, 30.33], [-1.45, 3.08, 29.84], [-0.69, 1.54, 29.37], [-3.07, 4.62, 28.94], [-5.43, 4.62, 28.45], [-4.66, 3.08, 28.0], [-0.76, 3.08, 27.55], [-3.01, 3.08, 26.74], [-2.33, 1.54, 26.65], [-4.67, 1.54, 26.22], [-0.39, 1.54, 36.66], [-5.89, 6.16, 36.4], [-1.87, 0.0, 35.83], [-4.32, 0.0, 35.61], [-3.58, 4.62, 35.15], [-5.92, 1.54, 34.47], [-2.06, 1.54, 34.04], [-1.27, 0.0, 33.58], [-3.65, 0.0, 33.14], [-6.01, 0.0, 32.64], [-5.25, 4.62, 32.18], [-1.36, 1.54, 31.73], [-3.73, 1.54, 31.27], [-2.98, 0.0, 30.79], [-5.36, 0.0, 30.33], [-1.45, 0.0, 29.84], [-0.69, 4.62, 29.37], [-3.07, 1.54, 28.94], [-5.43, 1.54, 28.45], [-4.66, 0.0, 28.0], [-0.76, 0.0, 27.55], [-3.01, 0.0, 26.74], [-2.33, 4.62, 26.65], [-4.67, 4.62, 26.22]], "largest_force_eV_per_A": 0.063}, "run_times": ["structure search with the learned potential PET-MAD and D3 (120 atoms): 128 s on 16 vCPUs (Intel Xeon).", "r²SCAN+rVV10 potentials and edges of a bulk crystal in our DFT code (4 atoms): 5 s on 16 vCPUs (AMD EPYC).", "HSE06 band edges of a bulk crystal in our DFT code (4 atoms): 9 s on 16 vCPUs (AMD EPYC).", "r²SCAN+rVV10 relaxation of a slab in our DFT code, 5 runs (48 to 120 atoms): 59 to 2,185 s each on 16 vCPUs (AMD EPYC, Intel Xeon).", "r²SCAN+rVV10 single point of a slab in our DFT code, 2 runs (120 atoms): 574 to 596 s each on 60 vCPUs (Intel Xeon).", "r²SCAN+rVV10 single point of a slab in our DFT code, 3 runs (48 to 72 atoms): 25 to 145 s each on 16 vCPUs (AMD EPYC)."]}